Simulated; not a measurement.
{"reaction": "SiHCl2CH3 + HCl → SiHCl3 + CH4", "what": "Protolysis in the gas: the Cl of HCl takes the place of CH3 on Si, and that leaves with its H.", "about": "One reaction of two uncharged molecules in the gas. The first is a precursor for atomic layer or chemical vapour deposition, a fragment of one or the product of its earlier exchanges, and the other a co-reactant, etchant, by-product or radical that it may meet. Such reactions run where doses overlap, and are only analogues of those on a surface. The reaction was listed by rule, so the same pair may react faster in another way, and its molecules may never have been made. Each is taken as a monomer, though some, such as BH3 and many of Al's, dimerise. Formulas show which atoms are joined, and no multiple bonds.", "method": {"program": "PySCF 2.15.1, in Gaussian basis sets with density fitting. Elements beyond Kr have scalar-relativistic core potentials, and lighter ones no relativity.", "search": "The learned potential OrbMol-v2 searched each molecule's shapes, conformers and spins. It sought the path from random guesses with the bonds half made, and by drawing the free molecules together, and followed each saddle down on both sides. Isomers of one complex are taken to interconvert freely.", "structures": "The lowest few forms of each molecule and the lowest path's saddles were relaxed in ωB97X-D3(BJ), in def2-TZVP with def2-SVP on C and H. So were that path's intermediates, and the reactants' complex and the deepest one where the potential binds them by over 34 kJ/mol, in one whole spin. That functional also gave the harmonic vibrations (by finite differences), the dipoles, the Mayer bond orders and the Hirshfeld charges, whose free atoms are spherical, spin-restricted Hartree–Fock ones.", "energies": "Single points on those structures in def2-TZVPD, with no counterpoise correction. ωB97M-V is the main method, and each molecule has the spin that is lowest in it. Open shells are unrestricted, and so is a singlet saddle, pair's complex or molecule with a partly filled d shell, where ωB97X-D3(BJ) finds that lower. Those states were tested for stability only in that functional, from which the others start. The d⁰ molecules of Cr, Ru and Os were tested too, unless a doubt says otherwise, but are taken as open shells only where all four functionals prefer that by 8 kJ/mol or more, since exact exchange favours it. Other singlet molecules are restricted and untested. r²SCAN has no exact exchange, and usually puts barriers too low. Spin–orbit coupling is left out, but for the levels of free O, OH and halogen atoms, which are from separate first-order PBE0 runs in our DFT code.", "CCSD(T)": "On restricted Hartree–Fock orbitals with a frozen core, in def2-TZVPP, plus MP2's change on going to def2-QZVPP. It isn't extrapolated to a complete basis. Transition metals' outer s and p shells, and the d shells of Ga to Br and In to I, are correlated in these valence bases with no counterpoise correction, which overbinds their saddles and complexes (by up to 26 kJ/mol, or 39%, in a few tests in MP2).", "thermal_terms": "Ideal gases at 1 bar, of rigid rotors with unscaled harmonic vibrations, each in one conformer. The entropy of modes under about 100 cm⁻¹ is damped by Grimme's formula. All the methods share these terms.", "rates": "Transition-state theory from the free reactants over each saddle, with Eckart's tunnelling. That is in series with their meeting, as hard spheres 5 Å across, and with the products' parting, by detailed balance with such a meeting (or for a single product, with its falling apart at kT/h). They're forward rates, in the limit of high pressure, with any complex in a steady state. An error of 10 kJ/mol changes one eightfold at 300 °C. The shared entropies' error can be tenfold too, and isn't in the spread."}, "known_errors": ["Against measurements on small molecules, ωB97M-V missed three of our five marks. Its reaction enthalpies are off by 7 kJ/mol on average (8%) in 27 cases with no transition metal, which passed, and by 20 (24%) in 14 with one, which missed. Its 16 rates of abstraction are off threefold on average, which passed. Its 12 other rates are off twentyfold, and their changes between like cases by 106%, which missed. The worst are its only two of transition metals: Ti(NMe2)4 with NH3 is ten million times too slow, for no known reason, and Fe(CO)4 with H2, which changes spin, 20,000 times too fast. Its 20 activation energies are off by 7 kJ/mol (42%), which missed. In that order CCSD(T), which lacks that Ti case, is off by 6%, 16%, elevenfold, eightfold and 21%. Four more cases have no calculated rate. Nearly all the rates are of silanes and germanes, and none is of Mo, W, Ru, Rh or Ir, nor of an exchange between centres, a silylation, an addition to an oxo or a transfer of O.", "In 47 random cases with a rate, most of them small, a separate search from other random starts gave one over ten times higher in 1 (2%), by 300,000 times, and over ten times lower in 2.", "DFT refines only the potential's lowest saddle for a stage, unless that fails. "], "molecules": {"SiHCl2CH3": {"spin": "singlet", "reacting_bonds": ["Si–C 1.85 Å, order 1.15"], "charges_e": ["Si +0.36"], "dipole_D": 2.09, "symmetry_number": 1}, "HCl": {"spin": "singlet", "reacting_bonds": ["H–Cl 1.28 Å, order 0.99"], "dipole_D": 1.26, "symmetry_number": 1}, "SiHCl3": {"spin": "singlet", "reacting_bonds": ["Si–Cl 2.03 Å, order 1.22"], "charges_e": ["Si +0.35"], "dipole_D": 0.83, "symmetry_number": 3}, "CH4": {"spin": "singlet", "reacting_bonds": ["H–C 1.10 Å, order 1.00"], "dipole_D": 0.0, "symmetry_number": 12}}, "reaction_enthalpy_at_298_K_kJ_mol": {"ωB97M-V": -80.0, "PW6B95-D3(BJ)": -84.2, "PBE0-D3(BJ)": -79.1, "r²SCAN-D4": -83.8, "CCSD(T)": -79.6, "range": "5.1 kJ/mol, 6% of their mean size", "signs": "agree"}, "of_which_zero_point_kJ_mol": 7.4, "reaction_entropy_at_298_K_J_mol_K": -15.2, "ωB97M-V_reaction_free_energy_at_1_bar_kJ_mol": {"100 °C": -74.3, "200 °C": -72.5, "300 °C": -70.6, "400 °C": -68.4}, "paths": [{"whole_spin": "singlet", "tries": 192, "path": "The lowest found. A lower one may exist.", "stages": [{"saddle_between": "the reactants' complex and the products' complex, by descents in DFT", "imaginary_mode_cm-1": "585i", "enthalpy_over_the_free_reactants_at_298_K_kJ_mol": {"ωB97M-V": 182.4, "PW6B95-D3(BJ)": 175.2, "PBE0-D3(BJ)": 165.2, "r²SCAN-D4": 163.2, "CCSD(T)": 194.2, "range": "31.0 kJ/mol, 18% of their mean size", "signs": "agree"}, "of_which_zero_point_kJ_mol": 3.4, "entropy_at_298_K_J_mol_K": -147.9, "parting": ["Si–C 2.10 Å, order 0.66", "H–Cl 1.73 Å, order 0.32"], "forming": ["Si–Cl 2.48 Å, order 0.59", "H–C 1.25 Å, order 0.48"], "other_bonds_between_the_two": ["Si–H 1.79 Å, order 0.17"], "charge_on_the_first_reactants_atoms_e": 0.19, "structure_Å": "C 0.00 0.00 0.00; H 0.35 0.19 -1.03; H 0.68 -0.73 0.46; H -1.03 -0.36 -0.08; Si -0.39 1.15 1.71; H 0.72 1.52 2.57; Cl -0.99 -0.59 2.73; Cl -2.17 2.11 1.58; Cl 0.62 2.90 0.28; H 0.28 1.22 0.05"}]}], "rates": {"°C": [100, 200, 300, 400], "log10_rate_constant_cm3_per_molecule_and_s": {"ωB97M-V": [-39.6, -34.0, -30.4, -27.8], "PW6B95-D3(BJ)": [-38.6, -33.2, -29.7, -27.3], "PBE0-D3(BJ)": [-37.2, -32.1, -28.8, -26.5], "r²SCAN-D4": [-36.9, -31.9, -28.7, -26.3], "CCSD(T)": [-41.2, -35.4, -31.5, -28.7], "range": [4.3, 3.5, 2.8, 2.4]}, "ωB97M-V_log10_chance_per_collision": [-30.2, -24.7, -21.1, -18.6], "ωB97M-V_limited_at_300_°C_by": "a saddle", "ωB97M-V_tunnelling_factor_at_the_highest_saddle": [1.3, 1.1, 1.1, 1.1]}, "run_times": ["search over shapes, conformers and spins, with the learned potential OrbMol-v2, 4 runs (2 to 8 atoms): 9 to 17 s each on 4 vCPUs (AMD EPYC, Intel Xeon).", "ωB97X-D3(BJ) relaxations and vibrations, and single points in four functionals, in PySCF, 3 runs (2 to 8 atoms): 8 to 168 s each on 4 vCPUs (AMD EPYC).", "ωB97X-D3(BJ) relaxations and vibrations, and single points in four functionals, in PySCF (5 atoms): 83 s on 8 vCPUs (Intel Xeon).", "search for a reaction's path, with the learned potential OrbMol-v2, 2 runs (10 atoms): 174 to 331 s each on 16 vCPUs (AMD EPYC, Intel Xeon).", "ωB97X-D3(BJ) saddle search and vibrations, and single points in four functionals, in PySCF (10 atoms): 510 s on 8 vCPUs (AMD EPYC).", "CCSD(T) in a triple-zeta basis, and MP2 in that and a quadruple-zeta one, in PySCF, 2 runs (8 to 10 atoms): 189 to 542 s each on 8 vCPUs (AMD EPYC).", "CCSD(T) in a triple-zeta basis, and MP2 in that and a quadruple-zeta one, in PySCF, 3 runs (2 to 5 atoms): 4 to 143 s each on 4 vCPUs (AMD EPYC)."]}